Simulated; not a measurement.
{"formula": "SrLa3Ni8", "space_group": "R3m", "property": "plasma frequency and Fermi velocity", "method": {"name": "r²SCAN", "program": "The DFT code and BoltzTraP2 26.3.1", "known_error": "In our tests on 28 metals, its plasma frequencies missed the measured ones by 13% in the median and were mostly too high, most of all in the magnets Fe and FeSn, at 1.7 and 2.6 times the measured."}, "notes": ["BoltzTraP2 interpolated the bands from 6228 irreducible k-points. The sums over the Fermi surface are at 300 K, without spin–orbit coupling. The plasma frequency is Drude's, unscreened. All electrons are taken to have one mean free path λ, which isn't calculated. Correlations that make electrons heavier are left out."], "values": {"plasma_frequency_eV": 2.92, "rms_fermi_velocity_1e5_m_per_s": 2.91, "resistivity_times_mean_free_path_1e-16_ohm_m2": 18.1, "lowest_plasma_frequency_eV": 2.88, "highest_plasma_frequency_eV": 2.99, "resistivity_times_mean_free_path_along_best_axis_1e-16_ohm_m2": 17.3, "resistivity_times_mean_free_path_along_worst_axis_1e-16_ohm_m2": 18.6}, "structure": {"cell": {"a": 5.174, "c": 25.309}, "sites": [["Sr", "3a", 0, 0, 0], ["La", "3a", 0, 0, 0.1243], ["La", "3a", 0, 0, 0.5014], ["La", "3a", 0, 0, 0.6274], ["Ni", "3a", 0, 0, 0.3132], ["Ni", "3a", 0, 0, 0.8131], ["Ni", "9b", 0.166, 0.834, 0.3976], ["Ni", "9b", 0.1678, 0.8322, 0.8956]], "relaxed_in": "r²SCAN", "starting_structure": "a guess, made by putting other elements into a known structure and scaling its cell"}, "ground_state": {"method": "r²SCAN", "program": "dft", "energy_above_hull_meV_per_atom": 76, "magnetic_order": "none"}, "notes_on_the_results": {"notes": ["The plasma frequency is 2.88 eV in the ab plane and 2.99 along c, with a root mean square of 2.92. On their own k-mesh, these sums have 0.63 states per eV and atom at the Fermi level.", "The resistivity times λ is 18.6 × 10⁻¹⁶ Ω m² in the ab plane and 17.3 along c, with a harmonic mean of 18.1."]}, "run_times": {"this_property": ["r²SCAN single point with band energies (12 atoms, 256 k-points, bands at 48 k-points): 48 s on 4 vCPUs (Intel Xeon).", "r²SCAN single point with band energies, 19 runs (12 atoms, 256 k-points): from 22 s (bands at 132 k-points) to 89 s (bands at 778 k-points) on 16 vCPUs, summing to 18 min.", "BoltzTraP2, band interpolation and Boltzmann transport, 5 runs (12 atoms, 9 bands): from 3 s (48 irreducible k-points) to 21 s (2,128 irreducible k-points) on 4 vCPUs (AMD EPYC), summing to 35 s.", "BoltzTraP2, band interpolation and Boltzmann transport (12 atoms, 9 bands, 6,228 irreducible k-points): 3.0 min on 32 vCPUs (Intel Xeon).", "Together these used 6.6 vCPU-hours."]}}